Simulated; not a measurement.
{"material": "Ia-3 Gd₂O₃(110) on Pa-3 ZnSe₂(110)", "family": "junctions of semiconductors and insulators", "design": {"substrate": "ZnSe2", "film": "Gd2O3", "fit": 1}, "method": "One abrupt interface between two stoichiometric slabs in vacuum, at 0 K, with the film strained to the substrate. Indices are on the axes of each space group's standard setting. Each crystal was relaxed beforehand in r²SCAN+rVV10 in VASP. The learned potential PET-MAD ranked its faces and endings, and with D3 chose the arrangement, and but for magnetic metals and some other magnets set the film's thinning and inner displacements and each slab's far face, which DFT holds as they are. r²SCAN+rVV10 in our DFT code (PAW, 480 eV, dipole correction) relaxed up to 6 Å on each side of the interface, and the same atoms of each slab alone, for up to three pairs of endings. The values are those of the pair with the highest work of separation less the cost of its two cuts, which is the potential's less what the bare slabs gain in DFT. Band edges are those of the unstrained bulk crystals in HSE06, plus any spin–orbit shift from r²SCAN in VASP, lined up by the atoms' potentials in each slab's middle, and followed to the interface along any field there.", "check_against_measurements": {"summary": "The valence offsets were compared with published measurements on 103 pairs, whatever face was measured, and the conduction offsets on 40, many of them derived from measured gaps. They were 0.91 and 0.93 eV off (root mean square). Half of the valence offsets were within 0.38 eV, but 19 missed by over 1 eV, and the worst by 3.9 eV. Sorted afterwards, those with a face that is said to be made neutral by a partly filled plane, or with a warning of a field, did no better than predicting no change, and those with a gap of over 6 eV were about 1.2 eV off. The work and the dipole are unchecked. About a fifth of the library was added after this comparison: most of its magnets, ordered alloys and semimetals, every crystal of over 24 atoms, and those with Pr, Nd or a noble gas.", "properties": {"valence offset": {"bar": "missed, with a mean error in a change of 0.92 eV, against a bar of 0.35 and 1.76 for predicting no change", "least_change_taken_as_resolved": "0.95 eV"}, "conduction offset": {"bar": "missed, with a mean error in a change of 0.70 eV, against a bar of 0.35 and 1.42 for predicting no change", "least_change_taken_as_resolved": "0.95 eV"}}}, "known_limit": "Where our DFT code holds a lanthanide's 4f shell in the core, it uses pslibrary's PAW files with an added f projector. That projector was set by agreement with VASP, so a repeat in VASP isn't wholly independent.", "warnings": ["The 4f electrons of Gd are held in the core, as for a trivalent atom, by pslibrary's PAW files with an added f projector that was set by agreement with VASP.", "Only those faces of Gd₂O₃ that have small cells were tried, so it may have one of lower energy.", "Nothing tests how far the two crystals would react in time, or whether this interface could be grown. Other faces, endings or oxygen contents can give very different values."], "caution": "Some of these results are doubtful; see the notes after them.", "substrate": {"formula": "ZnSe2", "space_group": "Pa-3", "lattice_lengths_A": [6.28, 6.28, 6.28], "face": "(110)", "cells_in_the_ending": 1, "outer_planes_before_relaxing": "Se, Zn₂Se₂ at 1.0 Å, Se₂ at 2.1 Å (the cut goes through a plane of Se₂, and leaves it partly filled, with Se)", "on_the_relaxed_bare_face": "each element's outermost atom lies at a depth of 0.0 Å for Se and 1.4 Å for Zn", "hse06_gap_eV": 1.65, "r2scan_rvv10_gap_without_spin_orbit_coupling_eV": 1.12, "spin_orbit_coupling_included": true, "bare_ionisation_energy_eV": 5.49, "bare_electron_affinity_eV": 3.83}, "film": {"formula": "Gd2O3", "space_group": "Ia-3", "lattice_lengths_A": [10.717, 10.717, 10.717], "face": "(110)", "cells_in_the_ending": 1, "outer_planes_before_relaxing": "GdO₃, Gd₃O₂ at 0.4 Å, O at 0.6 Å, Gd₃O₃ at 2.1 Å", "on_the_relaxed_bare_face": "each element's outermost atom lies at a depth of 0.0 Å for O and 0.2 Å for Gd", "note": "The lattice lengths are the unstrained crystal's, and the bare levels the strained film's.", "hse06_gap_eV": 5.39, "r2scan_rvv10_gap_without_spin_orbit_coupling_eV": 4.34, "spin_orbit_coupling_included": true, "bare_ionisation_energy_eV": 5.93, "bare_electron_affinity_eV": 0.54}, "fit": "2 cells of Gd₂O₃(110) on 3 of ZnSe₂(110), with [001] along [1-11], in 167.3 Å² and 380 atoms; the film is strained by +1.5% and +1.5% in the plane and −1.0% along its normal", "values": {"valence_offset_eV": -1.74, "conduction_offset_eV": 2.0, "work_of_separation_J_per_m2": 0.83, "shortest_distance_across_A": 1.86, "interface_dipole_eV": -1.3, "alignment": "straddling (type I), with the lower conduction edge in ZnSe₂ and the higher valence edge in ZnSe₂"}, "standard_errors": {"work_of_separation_J_per_m2": 0.01, "valence_offset_eV": 0.14, "conduction_offset_eV": 0.14, "interface_dipole_eV": 0.24, "shortest_distance_across_A": 0.01}, "definitions": {"valence_offset_eV": "The film's valence edge less the substrate's.", "conduction_offset_eV": "The film's conduction edge less the substrate's.", "work_of_separation_J_per_m2": "The energy to part the interface into two relaxed slabs, with the film still strained.", "shortest_distance_across_A": "The shortest distance between an atom of the substrate and one of the film.", "interface_dipole_eV": "How far joining raises the film's levels against the substrate's, from where a common vacuum level puts them.", "standard_errors": "Rough allowances for tied endings, a field in a slab, charge in r²SCAN's bands or a semimetal's gap on the k-mesh. They aren't statistical, and leave out the method's own error."}, "search": ["the learned potential PET-MAD, with D3's dispersion, relaxed 64 placings of 2 pairs of endings, and has a work of separation of 0.77 J/m² for this one", "ZnSe₂ ends, before relaxing and in one cell of its face, in Se, Zn₂Se₂ at 1.0 Å, Se₂ at 2.1 Å (the cut goes through a plane of Se₂, and leaves it partly filled, with Se)", "Gd₂O₃ ends, before relaxing and in one cell of its face, in GdO₃, Gd₃O₂ at 0.4 Å, O at 0.6 Å, Gd₃O₃ at 2.1 Å", "the potential has no spin, and was given Y in place of Gd"], "other_endings": ["in the same DFT with Gd₂O₃ ending in Gd₃O₃, GdO₃ at 0.4 Å, GdO₃ at 1.9 Å, Gd₃O₂ at 2.2 Å, which ranks 0.02 J/m² behind: valence offset −2.02 eV, conduction offset +1.72 eV, dipole −1.78 eV and work of separation 0.80 J/m², with a bare ionisation energy of 5.73 eV for Gd₂O₃ and O–Se nearest across (its joined cell's furthest atom, of Zn, moved 3.07 Å; less sure, for a rearranged joined cell and the start of a reaction or of mixing)", "another pair of endings ties with the first, in this ranking or in the potential's alone, so its values could have come first"], "bonding": "shortest distance across 1.86 Å (O–Se, the film's atom first); contacts within 1.17 times their covalent radii and 0.7 Å of both atoms' shortest: O–Se 1.2 per nm² at 1.86–1.91 Å, O–Zn 1.2 per nm² at 1.92–2.02 Å, Gd–Se 6.6 per nm² at 3.01–3.55 Å, Gd–Zn 1.2 per nm² at 3.48–3.59 Å", "structure": {"cell_A": [[6.28, 8.881, 0.0], [-12.56, 8.881, 0.0], [0.0, 0.0, 53.76]], "symbols": "Se Zn Zn Se Se Se Se Zn Zn Se Se Se Se Zn Zn Se Se Se Se Zn Zn Se Se Se Se Zn Zn Se Se Se Se Zn Zn Se Se Se Se Zn Zn Se Se Se Se Zn Zn Se Se Se Se Zn Zn Se Se Se Se Zn Zn Se Se Se Se Zn Zn Se Se Se Se Zn Zn Se Se Se Se Zn Zn Se Se Se Se Zn Zn Se Se Se Se Zn Zn Se Se Se Se Zn Zn Se Se Se Se Zn Zn Se Se Se Se Zn Zn Se Se Se Se Zn Zn Se Se Se Se Zn Zn Se Se Se Se Zn Zn Se Se Se Se Zn Zn Se Se Se Se Zn Zn Se Se Se Se Zn Zn Se Se Se Se Zn Zn Se Se Se Se Zn Zn Se Se Se Se Zn Zn Se Se Se Se Zn Zn Se Se Se Se Zn Zn Se Se Se Se Zn Zn Se Se Se Gd O O O Gd Gd O O O Gd O Gd O O Gd Gd O O Gd O Gd O O O Gd Gd O O O Gd O Gd O O Gd Gd O O Gd O Gd O O O Gd Gd O O O Gd O Gd O O Gd Gd O O Gd O Gd O O O Gd Gd O O O Gd O Gd O O Gd Gd O O Gd O Gd O O O Gd Gd O O O Gd O Gd O O Gd Gd O O Gd O Gd O O O Gd Gd O O O Gd O Gd O O Gd Gd O O Gd O Gd O O O Gd Gd O O O Gd O Gd O O Gd Gd O O Gd O Gd O O O Gd Gd O O O Gd O Gd O O Gd Gd O O Gd O Gd O O O Gd Gd O O O Gd O Gd O O Gd Gd O O Gd O Gd O O O Gd Gd O O O Gd O Gd O O Gd Gd O O Gd O", "substrate_atoms": 180, "positions_from_the_learned_potential_A": [[-7.29, 6.66, 6.51], [-3.04, 11.18, 8.0], [-9.33, 6.68, 7.85], [-0.76, 10.22, 7.43], [-5.47, 12.03, 7.5], [-5.68, 15.62, 8.28], [-2.41, 13.4, 8.9], [-6.34, 8.94, 9.58], [-6.11, 13.28, 9.67], [-3.9, 9.81, 9.84], [-8.74, 7.94, 9.89], [-3.82, 13.32, 10.81], [-0.67, 11.11, 11.02], [-9.42, 6.66, 12.0], [-3.14, 11.1, 12.0], [-6.96, 5.69, 12.0], [-5.6, 16.51, 12.0], [-5.6, 11.1, 12.97], [-2.46, 8.88, 13.26], [-6.28, 13.32, 14.22], [-6.28, 8.88, 14.22], [-3.82, 14.29, 14.22], [-2.46, 12.36, 14.22], [-3.82, 8.88, 15.19], [-6.96, 6.66, 15.48], [-3.14, 11.1, 16.45], [-9.42, 6.66, 16.45], [-0.68, 10.14, 16.45], [-5.6, 12.07, 16.45], [-5.6, 15.54, 17.41], [-2.46, 13.32, 17.7], [-6.28, 8.88, 18.67], [-6.28, 13.32, 18.67], [-3.82, 9.85, 18.67], [-8.74, 7.91, 18.67], [-3.82, 13.32, 19.63], [-0.68, 11.1, 19.92], [-9.42, 6.66, 20.89], [-3.14, 11.1, 20.89], [-6.96, 5.69, 20.89], [-5.6, 16.51, 20.89], [-5.6, 11.1, 21.85], [-2.46, 8.88, 22.14], [-6.27, 13.26, 23.08], [-6.25, 8.89, 23.09], [-3.8, 14.23, 23.1], [-2.37, 12.34, 22.98], [-3.77, 8.94, 24.14], [-7.03, 6.59, 24.38], [-3.06, 11.17, 25.12], [-2.97, 14.8, 25.46], [-0.49, 9.82, 25.35], [-5.61, 11.91, 25.32], [-5.44, 15.53, 25.98], [-2.65, 12.83, 26.9], [-6.97, 8.74, 27.1], [-6.51, 13.36, 27.05], [-5.78, 9.72, 28.85], [-9.13, 7.82, 27.61], [-5.71, 14.66, 28.87], [-7.29, 15.54, 6.51], [-9.32, 11.18, 8.0], [3.23, 6.68, 7.85], [-7.04, 10.22, 7.43], [0.81, 3.15, 7.5], [0.6, 6.74, 8.28], [-8.69, 13.4, 8.9], [-0.06, 0.06, 9.58], [0.17, 4.4, 9.67], [-10.18, 9.81, 9.84], [3.82, 7.94, 9.89], [2.46, 4.44, 10.81], [-6.95, 11.11, 11.02], [3.14, 6.66, 12.0], [-9.42, 11.1, 12.0], [-6.96, 14.58, 12.0], [0.68, 7.63, 12.0], [0.68, 2.22, 12.97], [-8.74, 8.88, 13.26], [-0.0, 4.44, 14.22], [0.0, 0.0, 14.22], [2.46, 5.41, 14.22], [-8.74, 12.36, 14.22], [-10.1, 8.88, 15.19], [-6.96, 15.54, 15.48], [-9.42, 11.1, 16.45], [3.14, 6.66, 16.45], [-6.96, 10.14, 16.45], [0.68, 3.19, 16.45], [0.68, 6.66, 17.41], [-8.74, 13.32, 17.7], [0.0, 0.0, 18.67], [-0.0, 4.44, 18.67], [-10.1, 9.85, 18.67], [3.82, 7.91, 18.67], [2.46, 4.44, 19.63], [-6.96, 11.1, 19.92], [3.14, 6.66, 20.89], [-9.42, 11.1, 20.89], [-6.96, 14.58, 20.89], [0.68, 7.63, 20.89], [0.68, 2.22, 21.85], [-8.74, 8.88, 22.14], [0.08, 4.32, 23.05], [0.01, 0.04, 23.05], [2.4, 5.47, 23.09], [-8.79, 12.41, 23.01], [-10.13, 8.9, 24.05], [-6.94, 15.53, 24.18], [-9.77, 11.19, 25.06], [3.38, 6.85, 25.44], [-7.21, 10.17, 25.14], [0.51, 3.36, 25.42], [0.59, 6.7, 27.11], [-8.84, 13.39, 26.31], [-6.32, 17.69, 26.98], [1.34, 5.18, 29.06], [-10.47, 9.8, 27.52], [4.16, 7.85, 27.82], [-9.17, 12.8, 28.57], [-1.01, 6.66, 6.51], [-3.04, 2.3, 8.0], [-3.05, 6.68, 7.85], [-0.76, 1.34, 7.43], [0.81, 12.03, 7.5], [-5.68, 6.74, 8.28], [-2.41, 4.52, 8.9], [-0.06, 8.94, 9.58], [-6.11, 4.4, 9.67], [2.38, 9.81, 9.84], [-2.46, 7.94, 9.89], [-3.82, 4.44, 10.81], [-0.67, 2.23, 11.02], [-3.14, 6.66, 12.0], [3.14, 11.1, 12.0], [-0.68, 5.69, 12.0], [-5.6, 7.63, 12.0], [0.68, 11.1, 12.97], [3.82, 8.88, 13.26], [-6.28, 4.44, 14.22], [-0.0, 8.88, 14.22], [-3.82, 5.41, 14.22], [-2.46, 3.47, 14.22], [2.46, 8.88, 15.19], [-0.68, 6.66, 15.48], [3.14, 11.1, 16.45], [-3.14, 6.66, 16.45], [-0.68, 1.25, 16.45], [0.68, 12.07, 16.45], [-5.6, 6.66, 17.41], [-2.46, 4.44, 17.7], [-0.0, 8.88, 18.67], [-6.28, 4.44, 18.67], [2.46, 9.85, 18.67], [-2.46, 7.91, 18.67], [-3.82, 4.44, 19.63], [-0.68, 2.22, 19.92], [-3.14, 6.66, 20.89], [3.14, 11.1, 20.89], [-0.68, 5.69, 20.89], [-5.6, 7.63, 20.89], [0.68, 11.1, 21.85], [3.82, 8.88, 22.14], [-6.13, 4.52, 23.06], [0.02, 8.98, 22.96], [-3.79, 5.55, 23.11], [-2.43, 3.64, 23.15], [2.44, 8.78, 24.08], [-1.32, 6.96, 25.62], [-3.02, 3.02, 25.51], [-3.34, 6.87, 27.01], [-0.95, 1.48, 25.25], [0.75, 11.96, 25.14], [-5.85, 6.61, 26.44], [-2.9, 4.46, 27.54], [1.11, 9.02, 26.93], [-0.26, 13.06, 27.11], [2.83, 9.83, 28.28], [-3.8, 8.36, 28.88], [-4.81, 3.58, 28.77], [-5.43, 9.53, 47.14], [-3.86, 14.1, 47.18], [-10.69, 11.39, 47.25], [-6.16, 11.62, 47.09], [-8.44, 11.35, 46.96], [-2.17, 6.83, 46.96], [-8.85, 13.47, 46.82], [-7.48, 9.17, 46.89], [-4.28, 7.59, 46.99], [1.43, 4.65, 46.82], [-1.26, 8.27, 45.68], [-4.86, 12.6, 45.64], [-4.23, 10.3, 45.52], [-7.41, 6.39, 45.38], [-5.13, 6.1, 45.41], [-11.35, 10.48, 45.35], [-5.93, 14.63, 45.22], [-9.09, 10.67, 44.99], [-8.44, 8.38, 45.08], [0.58, 3.79, 45.0], [-2.17, 7.35, 43.65], [-8.89, 13.57, 43.61], [-5.75, 11.9, 43.65], [-4.52, 7.43, 43.52], [-4.88, 9.68, 43.44], [1.44, 5.26, 43.45], [-7.11, 9.25, 43.4], [-2.5, 9.54, 43.29], [-9.32, 7.18, 43.28], [-7.98, 11.5, 43.23], [-2.77, 12.84, 41.95], [-8.0, 14.79, 41.87], [-2.49, 6.11, 41.86], [-9.29, 10.38, 41.73], [-5.07, 12.74, 41.64], [-8.21, 8.3, 41.64], [-7.13, 6.22, 41.54], [-4.5, 10.49, 41.41], [-2.14, 10.68, 41.41], [-7.36, 12.64, 41.32], [1.0, 5.12, 39.99], [-7.11, 9.41, 39.93], [-4.48, 7.01, 39.92], [-9.28, 7.34, 39.82], [-2.12, 6.92, 39.76], [-8.42, 11.34, 39.76], [-2.48, 9.19, 39.7], [-4.38, 13.6, 39.6], [1.9, 3.04, 39.59], [-4.86, 9.26, 39.53], [-7.54, 12.76, 38.2], [-7.98, 8.16, 38.11], [2.05, 5.86, 38.11], [-4.25, 10.84, 37.98], [-11.35, 10.52, 37.88], [-5.07, 6.08, 37.88], [-9.03, 10.2, 37.79], [-2.76, 6.3, 37.66], [-5.29, 12.88, 37.65], [-5.74, 8.28, 37.57], [-8.43, 11.78, 36.24], [-2.61, 9.12, 36.18], [-8.89, 7.44, 36.17], [1.76, 2.96, 36.07], [1.4, 5.24, 36.01], [-4.86, 9.7, 36.01], [-4.0, 13.7, 35.95], [-8.79, 14.03, 35.85], [-6.16, 11.63, 35.84], [-1.71, 7.04, 35.78], [-5.91, 8.39, 34.54], [-11.14, 10.34, 34.4], [-8.8, 10.52, 34.44], [-6.16, 14.84, 34.24], [-8.2, 8.29, 34.2], [-5.05, 12.73, 34.17], [-3.98, 10.69, 34.17], [1.78, 6.08, 33.94], [-5.28, 6.26, 33.97], [-10.53, 8.17, 33.87], [-5.27, 9.57, 32.6], [-3.99, 13.87, 32.41], [1.78, 2.64, 32.52], [-6.12, 11.76, 32.45], [-8.35, 11.39, 32.35], [-2.14, 6.89, 32.23], [-8.83, 13.71, 32.2], [-7.5, 9.2, 32.27], [-4.38, 7.48, 32.21], [1.38, 4.82, 32.13], [-1.1, 8.31, 30.88], [-4.62, 12.45, 30.77], [-3.95, 10.42, 31.15], [-7.26, 6.59, 30.68], [4.23, 6.14, 30.53], [-11.27, 10.52, 30.58], [-6.24, 14.16, 30.61], [-9.01, 10.67, 30.45], [-8.43, 8.5, 30.45], [0.49, 3.88, 30.17], [3.99, 9.53, 47.14], [-0.72, 5.22, 47.18], [-1.27, 11.39, 47.25], [-3.02, 2.74, 47.09], [0.98, 11.35, 46.96], [-5.31, 15.71, 46.96], [-5.71, 4.58, 46.82], [1.94, 9.17, 46.89], [5.14, 7.59, 46.99], [-1.71, 13.53, 46.82], [-10.68, 8.27, 45.68], [-1.72, 3.72, 45.64], [-1.09, 1.42, 45.52], [2.01, 6.39, 45.38], [4.29, 6.1, 45.41], [-1.93, 10.48, 45.35], [-2.79, 5.75, 45.22], [0.33, 10.67, 44.99], [0.98, 8.38, 45.08], [-2.56, 12.67, 45.0], [-5.31, 16.23, 43.65], [-5.75, 4.69, 43.61], [-2.61, 3.02, 43.65], [4.9, 7.43, 43.52], [4.54, 9.68, 43.44], [-1.7, 14.14, 43.45], [2.31, 9.25, 43.4], [-11.92, 9.54, 43.29], [0.1, 7.18, 43.28], [1.44, 11.5, 43.23], [0.37, 3.96, 41.95], [-4.86, 5.91, 41.87], [-5.63, 14.99, 41.86], [0.13, 10.38, 41.73], [-1.93, 3.86, 41.64], [1.21, 8.3, 41.64], [2.29, 6.22, 41.54], [-1.36, 1.61, 41.41], [1.0, 1.8, 41.41], [-4.22, 3.76, 41.32], [-2.14, 14.0, 39.99], [2.31, 9.41, 39.93], [4.94, 7.01, 39.92], [0.14, 7.34, 39.82], [-5.26, 15.8, 39.76], [1.0, 11.34, 39.76], [-11.9, 9.19, 39.7], [-1.24, 4.72, 39.6], [-1.24, 11.92, 39.59], [4.56, 9.26, 39.53], [-4.4, 3.88, 38.2], [1.44, 8.16, 38.11], [-7.37, 5.86, 38.11], [-1.11, 1.96, 37.98], [-1.93, 10.52, 37.88], [-8.21, 14.96, 37.88], [0.39, 10.2, 37.79], [-5.9, 15.18, 37.66], [-2.15, 4.0, 37.65], [3.68, 8.28, 37.57], [0.99, 11.78, 36.24], [-12.03, 9.12, 36.18], [0.53, 7.44, 36.17], [-1.38, 11.85, 36.07], [-1.74, 14.12, 36.01], [4.56, 9.7, 36.01], [-0.86, 4.82, 35.95], [-5.65, 5.15, 35.85], [-3.02, 2.75, 35.84], [-4.85, 15.92, 35.78], [3.56, 8.38, 34.48], [-1.72, 10.35, 34.4], [0.68, 10.52, 34.43], [-3.0, 5.93, 34.27], [1.21, 8.32, 34.18], [-1.94, 3.86, 34.18], [-0.84, 1.79, 34.12], [-7.65, 6.08, 33.94], [4.15, 6.28, 33.95], [-1.07, 8.19, 33.88], [4.21, 9.61, 32.5], [-0.83, 4.92, 32.49], [-1.27, 11.5, 32.56], [-2.98, 2.86, 32.42], [1.05, 11.41, 32.33], [-5.25, 15.78, 32.28], [-5.61, 4.78, 32.25], [1.95, 9.13, 32.18], [5.03, 7.46, 32.06], [-1.68, 13.78, 31.96], [-10.57, 8.35, 30.93], [-1.68, 3.73, 30.75], [-0.9, 1.55, 30.86], [1.95, 6.45, 30.49], [-5.03, 6.15, 30.61], [-1.86, 10.55, 30.64], [-2.92, 5.54, 30.65], [0.36, 10.68, 30.36], [0.93, 8.55, 30.4], [-2.53, 12.61, 30.28]], "relaxed_positions_A": [[-7.29, 6.66, 6.51], [-3.04, 11.18, 8.0], [-9.33, 6.68, 7.85], [-0.76, 10.22, 7.43], [-5.47, 12.03, 7.5], [-5.68, 15.62, 8.28], [-2.41, 13.4, 8.9], [-6.34, 8.94, 9.58], [-6.11, 13.28, 9.67], [-3.9, 9.81, 9.84], [-8.74, 7.94, 9.89], [-3.82, 13.32, 10.81], [-0.67, 11.11, 11.02], [-9.42, 6.66, 12.0], [-3.14, 11.1, 12.0], [-6.96, 5.69, 12.0], [-5.6, 16.51, 12.0], [-5.6, 11.1, 12.97], [-2.46, 8.88, 13.26], [-6.28, 13.32, 14.22], [-6.28, 8.88, 14.22], [-3.82, 14.29, 14.22], [-2.46, 12.36, 14.22], [-3.82, 8.88, 15.19], [-6.96, 6.66, 15.48], [-3.14, 11.1, 16.45], [-9.42, 6.66, 16.45], [-0.68, 10.14, 16.45], [-5.6, 12.07, 16.45], [-5.6, 15.54, 17.41], [-2.46, 13.32, 17.7], [-6.28, 8.88, 18.67], [-6.28, 13.32, 18.67], [-3.82, 9.85, 18.67], [-8.74, 7.91, 18.67], [-3.82, 13.32, 19.63], [-0.68, 11.1, 19.92], [-9.42, 6.66, 20.89], [-3.14, 11.1, 20.89], [-6.96, 5.69, 20.89], [-5.6, 16.51, 20.89], [-5.6, 11.1, 21.85], [-2.46, 8.88, 22.14], [-6.36, 13.23, 23.14], [-6.27, 8.92, 23.09], [-3.83, 14.22, 23.07], [-2.37, 12.36, 22.96], [-3.83, 9.02, 24.12], [-7.01, 6.62, 24.34], [-3.13, 11.27, 25.07], [-3.0, 14.86, 25.39], [-0.54, 9.89, 25.32], [-5.79, 12.04, 25.48], [-5.44, 15.48, 26.04], [-2.64, 12.9, 26.85], [-6.91, 8.75, 27.07], [-7.01, 13.11, 27.34], [-5.65, 9.67, 28.84], [-9.1, 7.81, 27.56], [-5.71, 14.64, 28.7], [-7.29, 15.54, 6.51], [-9.32, 11.18, 8.0], [3.23, 6.68, 7.85], [-7.04, 10.22, 7.43], [0.81, 3.15, 7.5], [0.6, 6.74, 8.28], [-8.69, 13.4, 8.9], [-0.06, 0.06, 9.58], [0.17, 4.4, 9.67], [-10.18, 9.81, 9.84], [3.82, 7.94, 9.89], [2.46, 4.44, 10.81], [-6.95, 11.11, 11.02], [3.14, 6.66, 12.0], [-9.42, 11.1, 12.0], [-6.96, 14.58, 12.0], [0.68, 7.63, 12.0], [0.68, 2.22, 12.97], [-8.74, 8.88, 13.26], [0.0, 4.44, 14.22], [0.0, 0.0, 14.22], [2.46, 5.41, 14.22], [-8.74, 12.36, 14.22], [-10.1, 8.88, 15.19], [-6.96, 15.54, 15.48], [-9.42, 11.1, 16.45], [3.14, 6.66, 16.45], [-6.96, 10.14, 16.45], [0.68, 3.19, 16.45], [0.68, 6.66, 17.41], [-8.74, 13.32, 17.7], [0.0, 0.0, 18.67], [0.0, 4.44, 18.67], [-10.1, 9.85, 18.67], [3.82, 7.91, 18.67], [2.46, 4.44, 19.63], [-6.96, 11.1, 19.92], [3.14, 6.66, 20.89], [-9.42, 11.1, 20.89], [-6.96, 14.58, 20.89], [0.68, 7.63, 20.89], [0.68, 2.22, 21.85], [-8.74, 8.88, 22.14], [0.08, 4.32, 23.05], [0.02, 0.02, 23.06], [2.4, 5.48, 23.11], [-8.85, 12.39, 23.08], [-10.14, 8.87, 24.05], [-6.95, 15.51, 24.24], [-9.81, 11.19, 25.15], [3.43, 6.81, 25.45], [-7.27, 10.21, 25.17], [0.48, 3.32, 25.42], [0.3, 6.83, 27.26], [-9.36, 13.58, 26.66], [-6.28, 17.67, 26.89], [1.84, 4.84, 28.84], [-10.44, 9.78, 27.48], [4.22, 7.9, 27.81], [-8.55, 12.09, 29.11], [-1.01, 6.66, 6.51], [-3.04, 2.3, 8.0], [-3.05, 6.68, 7.85], [-0.76, 1.34, 7.43], [0.81, 12.03, 7.5], [-5.68, 6.74, 8.28], [-2.41, 4.52, 8.9], [-0.06, 8.94, 9.58], [-6.11, 4.4, 9.67], [2.38, 9.81, 9.84], [-2.46, 7.94, 9.89], [-3.82, 4.44, 10.81], [-0.67, 2.23, 11.02], [-3.14, 6.66, 12.0], [3.14, 11.1, 12.0], [-0.68, 5.69, 12.0], [-5.6, 7.63, 12.0], [0.68, 11.1, 12.97], [3.82, 8.88, 13.26], [-6.28, 4.44, 14.22], [0.0, 8.88, 14.22], [-3.82, 5.41, 14.22], [-2.46, 3.47, 14.22], [2.46, 8.88, 15.19], [-0.68, 6.66, 15.48], [3.14, 11.1, 16.45], [-3.14, 6.66, 16.45], [-0.68, 1.25, 16.45], [0.68, 12.07, 16.45], [-5.6, 6.66, 17.41], [-2.46, 4.44, 17.7], [0.0, 8.88, 18.67], [-6.28, 4.44, 18.67], [2.46, 9.85, 18.67], [-2.46, 7.91, 18.67], [-3.82, 4.44, 19.63], [-0.68, 2.22, 19.92], [-3.14, 6.66, 20.89], [3.14, 11.1, 20.89], [-0.68, 5.69, 20.89], [-5.6, 7.63, 20.89], [0.68, 11.1, 21.85], [3.82, 8.88, 22.14], [-6.06, 4.55, 23.04], [0.02, 8.98, 22.98], [-3.75, 5.58, 23.13], [-2.44, 3.63, 23.14], [2.41, 8.76, 24.09], [-1.33, 7.09, 25.52], [-3.04, 2.93, 25.52], [-3.35, 6.84, 26.83], [-0.95, 1.43, 25.19], [0.76, 12.01, 25.13], [-5.82, 6.63, 26.41], [-2.87, 4.46, 27.45], [1.12, 9.02, 26.83], [-0.26, 13.09, 27.1], [2.89, 9.9, 28.12], [-3.66, 8.31, 28.78], [-4.78, 3.55, 28.69], [-5.27, 9.47, 47.18], [-3.7, 14.04, 47.22], [-10.52, 11.33, 47.29], [-5.99, 11.57, 47.14], [-8.27, 11.3, 47.0], [-2.01, 6.78, 47.01], [-8.69, 13.41, 46.87], [-7.32, 9.11, 46.93], [-4.12, 7.53, 47.04], [1.6, 4.6, 46.86], [-1.1, 8.21, 45.72], [-4.7, 12.55, 45.68], [-4.06, 10.24, 45.56], [-7.24, 6.33, 45.42], [-4.97, 6.04, 45.45], [-11.19, 10.43, 45.4], [-5.76, 14.58, 45.27], [-8.92, 10.61, 45.03], [-8.27, 8.33, 45.12], [0.75, 3.73, 45.04], [-2.0, 7.29, 43.69], [-8.73, 13.52, 43.65], [-5.58, 11.85, 43.69], [-4.35, 7.37, 43.56], [-4.72, 9.62, 43.48], [1.61, 5.2, 43.49], [-6.95, 9.2, 43.44], [-2.34, 9.49, 43.34], [-9.16, 7.13, 43.32], [-7.82, 11.44, 43.27], [-2.61, 12.79, 41.99], [-7.84, 14.74, 41.91], [-2.33, 6.05, 41.91], [-9.12, 10.33, 41.77], [-4.9, 12.68, 41.68], [-8.05, 8.25, 41.68], [-6.97, 6.16, 41.58], [-4.34, 10.44, 41.45], [-1.97, 10.63, 41.45], [-7.2, 12.58, 41.36], [1.16, 5.07, 40.03], [-6.95, 9.36, 39.97], [-4.32, 6.96, 39.96], [-9.11, 7.28, 39.86], [-1.96, 6.86, 39.8], [-8.25, 11.29, 39.8], [-2.31, 9.14, 39.74], [-4.22, 13.55, 39.64], [2.06, 2.99, 39.63], [-4.69, 9.2, 39.57], [-7.38, 12.71, 38.24], [-7.82, 8.11, 38.16], [2.21, 5.81, 38.16], [-4.09, 10.79, 38.02], [-11.19, 10.46, 37.93], [-4.9, 6.02, 37.93], [-8.86, 10.14, 37.83], [-2.6, 6.24, 37.7], [-5.13, 12.83, 37.7], [-5.57, 8.22, 37.61], [-8.26, 11.73, 36.28], [-2.45, 9.06, 36.22], [-8.73, 7.38, 36.21], [1.93, 2.91, 36.11], [1.57, 5.19, 36.05], [-4.7, 9.65, 36.05], [-3.84, 13.65, 35.99], [-8.63, 13.97, 35.89], [-6.0, 11.57, 35.88], [-1.55, 6.99, 35.82], [-5.75, 8.32, 34.53], [-10.99, 10.3, 34.4], [-8.63, 10.51, 34.42], [-5.97, 14.78, 34.24], [-8.05, 8.23, 34.2], [-4.87, 12.69, 34.18], [-3.82, 10.63, 34.15], [1.92, 5.99, 33.91], [-5.11, 6.18, 33.96], [-10.37, 8.14, 33.88], [-5.11, 9.51, 32.59], [-3.81, 13.79, 32.4], [1.97, 2.56, 32.39], [-5.96, 11.73, 32.42], [-8.16, 11.37, 32.39], [-1.98, 6.83, 32.22], [-8.63, 13.67, 32.22], [-7.38, 9.17, 32.23], [-4.23, 7.42, 32.17], [1.57, 4.77, 32.01], [-0.9, 8.25, 30.88], [-4.48, 12.42, 30.68], [-3.81, 10.37, 31.1], [-7.12, 6.48, 30.64], [4.46, 6.08, 30.49], [-11.2, 10.43, 30.47], [-5.93, 14.24, 30.55], [-8.67, 10.66, 30.29], [-8.21, 8.34, 30.39], [0.71, 3.77, 29.96], [4.15, 9.47, 47.18], [-0.56, 5.16, 47.22], [-1.1, 11.33, 47.29], [-2.85, 2.69, 47.14], [1.15, 11.3, 47.0], [-5.15, 15.66, 47.01], [-5.55, 4.53, 46.87], [2.1, 9.11, 46.93], [5.3, 7.53, 47.04], [-1.54, 13.48, 46.86], [-10.52, 8.21, 45.72], [-1.56, 3.67, 45.68], [-0.92, 1.36, 45.56], [2.17, 6.33, 45.42], [4.45, 6.04, 45.45], [-1.77, 10.43, 45.4], [-2.62, 5.7, 45.27], [0.5, 10.61, 45.03], [1.15, 8.33, 45.12], [-2.39, 12.61, 45.04], [-5.14, 16.17, 43.69], [-5.59, 4.64, 43.65], [-2.44, 2.97, 43.69], [5.07, 7.37, 43.56], [4.7, 9.62, 43.48], [-1.53, 14.08, 43.49], [2.47, 9.2, 43.44], [-11.76, 9.49, 43.34], [0.26, 7.13, 43.32], [1.6, 11.44, 43.27], [0.53, 3.91, 41.99], [-4.7, 5.86, 41.91], [-5.47, 14.93, 41.91], [0.3, 10.33, 41.77], [-1.76, 3.8, 41.68], [1.37, 8.25, 41.68], [2.45, 6.16, 41.58], [-1.2, 1.56, 41.45], [1.17, 1.75, 41.45], [-4.06, 3.7, 41.36], [-1.98, 13.95, 40.03], [2.47, 9.36, 39.97], [5.1, 6.96, 39.96], [0.31, 7.28, 39.86], [-5.1, 15.74, 39.8], [1.17, 11.29, 39.8], [-11.73, 9.14, 39.74], [-1.08, 4.67, 39.64], [-1.08, 11.87, 39.63], [4.73, 9.2, 39.57], [-4.24, 3.83, 38.24], [1.6, 8.11, 38.16], [-7.21, 5.81, 38.16], [-0.95, 1.9, 38.02], [-1.77, 10.46, 37.93], [-8.04, 14.91, 37.93], [0.56, 10.14, 37.83], [-5.74, 15.12, 37.7], [-1.99, 3.94, 37.7], [3.85, 8.22, 37.61], [1.16, 11.73, 36.28], [-11.87, 9.06, 36.22], [0.69, 7.38, 36.21], [-1.21, 11.79, 36.11], [-1.57, 14.07, 36.05], [4.72, 9.65, 36.05], [-0.7, 4.77, 35.99], [-5.49, 5.09, 35.89], [-2.86, 2.69, 35.88], [-4.69, 15.87, 35.82], [3.7, 8.33, 34.48], [-1.56, 10.3, 34.4], [0.85, 10.48, 34.39], [-2.83, 5.87, 34.26], [1.36, 8.25, 34.17], [-1.78, 3.81, 34.17], [-0.67, 1.73, 34.1], [-7.5, 6.0, 33.95], [4.32, 6.22, 33.97], [-0.92, 8.14, 33.89], [4.35, 9.54, 32.5], [-0.66, 4.84, 32.39], [-1.12, 11.41, 32.48], [-2.81, 2.81, 32.35], [1.21, 11.32, 32.27], [-5.07, 15.73, 32.27], [-5.44, 4.71, 32.23], [2.11, 9.02, 32.11], [5.21, 7.41, 32.06], [-1.53, 13.66, 31.96], [-10.34, 8.34, 30.92], [-1.52, 3.68, 30.64], [-0.75, 1.47, 30.81], [2.18, 6.25, 30.25], [-4.86, 6.07, 30.54], [-1.7, 10.46, 30.53], [-2.75, 5.5, 30.59], [0.55, 10.59, 30.26], [1.12, 8.43, 30.26], [-2.37, 12.56, 30.19]], "largest_force_eV_per_A": 0.066}, "notes_on_the_results": {"warnings": ["ZnSe₂'s bare levels, and so the dipole, are those of its partly filled plane, and may be far from a real surface's. So may the line-up, where the crystals hardly bond.", "The joined cell has rearranged, moving an atom of Se in ZnSe₂ by 2.3 Å, and another search could end elsewhere."]}, "run_times": ["structure search with the learned potential PET-MAD and D3 (380 atoms): 1,876 s on 16 vCPUs (AMD EPYC).", "r²SCAN+rVV10 potentials and edges of a bulk crystal in our DFT code (12 atoms): 4 s on 16 vCPUs (AMD EPYC).", "HSE06 band edges of a bulk crystal in our DFT code (12 atoms): 35 s on 16 vCPUs (Intel Xeon).", "r²SCAN+rVV10 potentials and edges of a bulk crystal in our DFT code (40 atoms): 15 s on 16 vCPUs (AMD EPYC).", "HSE06 band edges of a bulk crystal in our DFT code (40 atoms): 206 s on 60 vCPUs (AMD EPYC).", "r²SCAN+rVV10 relaxation of a slab in our DFT code, 4 runs (380 atoms): 9,709 to 19,152 s each on 60 vCPUs (AMD EPYC, Intel Xeon).", "r²SCAN+rVV10 single point of a slab in our DFT code, 2 runs (380 atoms): 4,096 to 6,506 s each on 60 vCPUs (Intel Xeon).", "r²SCAN+rVV10 relaxation of a slab in our DFT code (180 atoms): 435 s on 16 vCPUs (AMD EPYC).", "r²SCAN+rVV10 single point of a slab in our DFT code (180 atoms): 224 s on 16 vCPUs (AMD EPYC).", "r²SCAN+rVV10 relaxation of a slab in our DFT code, 2 runs (200 atoms): 2,316 to 3,868 s each on 16 vCPUs (Intel Xeon).", "r²SCAN+rVV10 single point of a slab in our DFT code, 2 runs (200 atoms): 370 to 970 s each on 16 vCPUs (AMD EPYC, Intel Xeon)."]}